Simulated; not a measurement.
{"reaction": "CuCl + SiF2 → Cu(SiClF2)", "what": "Insertion in the gas: SiF2 inserts into the Cu–Cl bond.", "about": "One reaction of two uncharged molecules in the gas. The first is a precursor for atomic layer or chemical vapour deposition, a fragment of one or the product of its earlier exchanges, and the other a co-reactant, etchant, by-product or radical that it may meet. Such reactions run where doses overlap, and are only analogues of those on a surface. The reaction was listed by rule, so the same pair may react faster in another way, and its molecules may never have been made. Each is taken as a monomer, though some, such as BH3 and many of Al's, dimerise. Formulas show which atoms are joined, and no multiple bonds.", "method": {"program": "PySCF 2.15.1, in Gaussian basis sets with density fitting. Elements beyond Kr have scalar-relativistic core potentials, and lighter ones no relativity.", "search": "The learned potential OrbMol-v2 searched each molecule's shapes, conformers and spins. It sought the path from random guesses with the bonds half made, and by drawing the free molecules together, and followed each saddle down on both sides. Isomers of one complex are taken to interconvert freely.", "structures": "The lowest few forms of each molecule and the lowest path's saddles were relaxed in ωB97X-D3(BJ), in def2-TZVP with def2-SVP on C and H. So were that path's intermediates, and the reactants' complex and the deepest one where the potential binds them by over 34 kJ/mol, in one whole spin. That functional also gave the harmonic vibrations (by finite differences), the dipoles, the Mayer bond orders and the Hirshfeld charges, whose free atoms are spherical, spin-restricted Hartree–Fock ones.", "energies": "Single points on those structures in def2-TZVPD, with no counterpoise correction. ωB97M-V is the main method, and each molecule has the spin that is lowest in it. Open shells are unrestricted, and so is a singlet saddle, pair's complex or molecule with a partly filled d shell, where ωB97X-D3(BJ) finds that lower. Those states were tested for stability only in that functional, from which the others start. The d⁰ molecules of Cr, Ru and Os were tested too, unless a doubt says otherwise, but are taken as open shells only where all four functionals prefer that by 8 kJ/mol or more, since exact exchange favours it. Other singlet molecules are restricted and untested. r²SCAN has no exact exchange, and usually puts barriers too low. Spin–orbit coupling is left out, but for the levels of free O, OH and halogen atoms, which are from separate first-order PBE0 runs in our DFT code.", "CCSD(T)": "On restricted Hartree–Fock orbitals with a frozen core, in def2-TZVPP, plus MP2's change on going to def2-QZVPP. It isn't extrapolated to a complete basis. Transition metals' outer s and p shells, and the d shells of Ga to Br and In to I, are correlated in these valence bases with no counterpoise correction, which overbinds their saddles and complexes (by up to 26 kJ/mol, or 39%, in a few tests in MP2).", "thermal_terms": "Ideal gases at 1 bar, of rigid rotors with unscaled harmonic vibrations, each in one conformer. The entropy of modes under about 100 cm⁻¹ is damped by Grimme's formula. All the methods share these terms.", "rates": "Transition-state theory from the free reactants over each saddle, with Eckart's tunnelling. That is in series with their meeting, as hard spheres 5 Å across, and with the products' parting, by detailed balance with such a meeting (or for a single product, with its falling apart at kT/h). They're forward rates, in the limit of high pressure, with any complex in a steady state. An error of 10 kJ/mol changes one eightfold at 300 °C. The shared entropies' error can be tenfold too, and isn't in the spread."}, "known_errors": ["Against measurements on small molecules, ωB97M-V missed three of our five marks. Its reaction enthalpies are off by 7 kJ/mol on average (8%) in 27 cases with no transition metal, which passed, and by 20 (24%) in 14 with one, which missed. Its 16 rates of abstraction are off threefold on average, which passed. Its 12 other rates are off twentyfold, and their changes between like cases by 106%, which missed. The worst are its only two of transition metals: Ti(NMe2)4 with NH3 is ten million times too slow, for no known reason, and Fe(CO)4 with H2, which changes spin, 20,000 times too fast. Its 20 activation energies are off by 7 kJ/mol (42%), which missed. In that order CCSD(T), which lacks that Ti case, is off by 6%, 16%, elevenfold, eightfold and 21%. Four more cases have no calculated rate. Nearly all the rates are of silanes and germanes, and none is of Mo, W, Ru, Rh or Ir, nor of an exchange between centres, a silylation, an addition to an oxo or a transfer of O.", "In 47 random cases with a rate, most of them small, a separate search from other random starts gave one over ten times higher in 1 (2%), by 300,000 times, and over ten times lower in 2.", "DFT refines only the potential's lowest saddle for a stage, unless that fails. "], "molecules": {"CuCl": {"spin": "singlet", "reacting_bonds": ["Cu–Cl 2.08 Å, order 0.94"], "charges_e": ["Cu +0.42"], "dipole_D": 5.57, "symmetry_number": 1}, "SiF2": {"spin": "singlet", "dipole_D": 1.09, "symmetry_number": 2}, "Cu(SiClF2)": {"spin": "singlet", "reacting_bonds": ["Cu–Si 2.24 Å, order 1.05", "Si–Cl 2.06 Å, order 1.14"], "charges_e": ["Cu +0.31", "Si +0.25"], "dipole_D": 5.67, "symmetry_number": 1}}, "the_parted_bond_in_the_product": "Cu–Cl 3.59 Å, order 0.04", "reaction_enthalpy_at_298_K_kJ_mol": {"ωB97M-V": -165.4, "PW6B95-D3(BJ)": -178.1, "PBE0-D3(BJ)": -190.6, "r²SCAN-D4": -207.1, "CCSD(T)": -172.5, "range": "41.7 kJ/mol, 23% of their mean size", "signs": "agree"}, "of_which_zero_point_kJ_mol": 7.6, "reaction_entropy_at_298_K_J_mol_K": -147.9, "ωB97M-V_reaction_free_energy_at_1_bar_kJ_mol": {"100 °C": -110.0, "200 °C": -95.1, "300 °C": -80.3, "400 °C": -65.7}, "paths": [{"whole_spin": "singlet", "tries": 64, "path": "The lowest found. A lower one may exist.", "stages": [{"no_barrier": "On the potential the free reactants can fall together into the product with no barrier. ωB97X-D3(BJ) single points at 26 places on that approach, from +0 to -203 kJ/mol over those molecules in their lowest spins, show none over 4 kJ/mol, though one between two of them wouldn't show, and that functional and basis tend to bind more than ωB97M-V does."}], "lowest_complexes_found": [{"what": "the reactants' complex", "enthalpy_over_the_free_reactants_at_298_K_kJ_mol": {"ωB97M-V": -133.9, "PW6B95-D3(BJ)": -138.3, "PBE0-D3(BJ)": -150.7, "r²SCAN-D4": -188.7, "range": "54.8 kJ/mol, 36% of their mean size", "signs": "agree"}, "entropy_at_298_K_J_mol_K": -143.9, "parting": ["Cu–Cl 2.09 Å, order 1.01"], "forming": ["Cu–Si 2.17 Å, order 1.01", "Si–Cl 4.26 Å, order 0.07"], "charge_on_the_first_reactants_atoms_e": -0.14}]}], "rates": {"no_saddle": "The methods enter only by the reaction's free energy, so their agreement says nothing of the rate's error.", "°C": [100, 200, 300, 400], "log10_rate_constant_cm3_per_molecule_and_s": {"hard spheres": [-9.5, -9.4, -9.4, -9.3]}, "ωB97M-V_log10_chance_per_collision": [0.0, 0.0, 0.0, 0.0], "ωB97M-V_limited_at_300_°C_by": "the reactants' meeting, so this is only a ceiling, and the need to line up can make the real rate far lower"}, "doubts": ["A single product has to lose its energy in collisions, so at a reactor's low pressure the rate can be far lower, or the product may fall apart in another way."], "run_times": ["search over shapes, conformers and spins, with the learned potential OrbMol-v2, 3 runs (2 to 5 atoms): 8 to 13 s each on 4 vCPUs (AMD EPYC).", "ωB97X-D3(BJ) relaxations and vibrations, and single points in four functionals, in PySCF, 2 runs (2 to 5 atoms): 22 to 366 s each on 16 vCPUs (AMD EPYC).", "ωB97X-D3(BJ) relaxations and vibrations, and single points in four functionals, in PySCF (3 atoms): 40 s on 4 vCPUs (AMD EPYC).", "search for a reaction's path, with the learned potential OrbMol-v2 (5 atoms): 84 s on 16 vCPUs (AMD EPYC).", "ωB97X-D3(BJ) single points along a path, in PySCF (5 atoms): 265 s on 8 vCPUs (AMD EPYC).", "ωB97X-D3(BJ) relaxation of a complex, its vibrations, and single points in four functionals, in PySCF (5 atoms): 310 s on 8 vCPUs (AMD EPYC).", "CCSD(T) in a triple-zeta basis, and MP2 in that and a quadruple-zeta one, in PySCF, 2 runs (2 to 3 atoms): 43 to 59 s each on 4 vCPUs (AMD EPYC).", "CCSD(T) in a triple-zeta basis, and MP2 in that and a quadruple-zeta one, in PySCF (5 atoms): 409 s on 8 vCPUs (AMD EPYC)."]}